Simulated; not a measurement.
{"formula": "Ba6Gd2W3O18", "space_group": "R-3m", "property": "orbital make-up of the electronic states", "method": {"name": "r²SCAN, with Löwdin's projections of the states", "program": "our DFT code", "known_error": "In our tests on 61 crystals, our DFT code and VASP agreed within 0.05 eV on a centre and 1 point on a share nine times in ten, but another choice of orbitals often changes a share by 10 to 60% of itself, and typically moves a centre by 0.1 eV, or by 0.3 for an early metal's d and 0.7 for a metal's p."}, "notes": ["Our DFT code projects the states on free atoms' orbitals, made orthogonal by Löwdin's method, and our own script averages over energy, so counts and shares are approximate.", "A shell's centre is the mean energy of the middle 80% of its filled states, over all its element's atoms, and its marks are the means around their 10% and 90% points. Its count includes its share of the bonds, so a formally empty shell has one too.", "What a shell has below the lowest energy that is counted, as in the 2s bands of N, O and F, is left out, so its count can be short.", "r²SCAN puts Gd's filled 4f states about 3 eV too high, and its empty ones too low.", "Energies are from the valence-band top, and states are counted down to −12 eV, or −17 for Ba 5p. A shell may have gaps between its marks, so its centre is a mean and needn't be a level. Weight in a distant band can pull a mark far out, and the centre too.", "The shares of the highest filled and the lowest empty state are means over any states that are degenerate with them. Those within 0.3 eV can differ, since a flatter band nearby can outweigh that state.", "The rest of the states lies in shells that aren't named, such as most elements' outer s, or in no orbital, as between the atoms. Most metals' empty p shells aren't projected on, so their neighbours' counts and shares take in part of that weight.", "The empty d shell of Ba is projected on for the shares, and not for the counts.", "The d shells of Ba and Gd are wide enough to take in part of the neighbours' states, so their weight in the filled states can be too high.", "These states are calculated without spin–orbit coupling, which would split Ba 5p, Gd 4f and W 5d.", "The remaining notes are on the crystal's structure and ground state.", "In a wide-gap oxide of Ti, V, Nb, Ta, Mo or W, the gap in r²SCAN is typically 0 to 15% below the measured edge of absorption, by our tests.", "r²SCAN can choose the wrong magnetic order, or give one to a crystal that really has none."], "caution": "The crystal's structure or ground state is in some doubt; see the notes after the results.", "structure": {"cell": {"a": 5.922, "c": 43.114}, "sites": [["Ba", "6c", 0, 0, 0.0889], ["Ba", "6c", 0, 0, 0.1869], ["Ba", "6c", 0, 0, 0.364], ["Gd", "6c", 0, 0, 0.2749], ["W", "3a", 0, 0, 0], ["W", "6c", 0, 0, 0.4496], ["O", "18h", 0.1516, 0.8484, 0.4192], ["O", "18h", 0.1537, 0.8463, 0.9745], ["O", "18h", 0.1578, 0.8422, 0.5299]], "relaxed_in": "r²SCAN", "starting_structure": "a guess, made by putting other elements into another crystal's structure, and relaxing or resizing it with learned potentials"}, "values": {"filled_shells": {"Ba 5p": {"electrons_per_atom": 5.9, "centre_eV": -10.87, "lower_mark_eV": -11.2, "upper_mark_eV": -10.0}, "Gd 5d": {"electrons_per_atom": 1.4, "centre_eV": -2.61, "lower_mark_eV": -6.5, "upper_mark_eV": -0.9}, "Gd 4f": {"electrons_per_atom": 7.1, "centre_eV": -1.84, "lower_mark_eV": -2.3, "upper_mark_eV": -1.0}, "W 5d": {"electrons_per_atom": 3.1, "centre_eV": -4.06, "lower_mark_eV": -4.7, "upper_mark_eV": -3.3}, "O 2p": {"electrons_per_atom": 5.0, "centre_eV": -2.06, "lower_mark_eV": -4.3, "upper_mark_eV": -0.5}}, "shares_within_0.3_eV_of_the_valence_band_top_percent": {"O 2p": 91, "Gd 4f": 4, "Ba 5d": 2, "Gd 5d": 1, "the rest": 2}, "shares_within_0.3_eV_of_the_conduction_band_bottom_percent": {"W 5d": 57, "O 2p": 19, "Gd 5d": 12, "Ba 5d": 7, "Gd 4f": 1, "the rest": 4}, "shares_of_the_highest_filled_state_percent": {"O 2p": 86, "Gd 4f": 11, "Ba 5d": 1, "the rest": 2}, "shares_of_the_lowest_empty_state_percent": {"W 5d": 59, "O 2p": 16, "Gd 5d": 13, "Ba 5d": 8, "the rest": 4}, "other_spins_edge_below_the_valence_band_top_eV": 0.14, "other_spins_edge_above_the_conduction_band_bottom_eV": 0.02, "top_and_bottom_have_opposite_spins": false}, "ground_state": {"method": "r²SCAN", "program": "our DFT code", "energy_above_hull_meV_per_atom": 0, "magnetic_order": "ferromagnetic", "kind_of_order_is_decided_in_this_method": false}, "notes_on_the_results": {"notes": ["The highest energy at which Ba 5p holds most of the states is −10.45 eV, and the next band begins 5.45 eV above that.", "The remaining notes are on the crystal's structure and ground state.", "The magnetic order is undecided, since the lowest states are too close to rank with confidence.", "The gap depends on the order: in r²SCAN and on the same k-points, another state, with opposed spins and no net moment, has a gap that is 0.08 eV wider."]}, "run_times": {"this_property": ["Our DFT code, r²SCAN single point with density of states, 2 runs (29 atoms, 5×5×5 k-mesh, 11×11×11 k-mesh for the density of states, spin-polarised): 4.5 to 4.8 min each on 16 vCPUs (Intel Xeon).", "Of these, the runs added for the analysis of the shells (methods run: r²SCAN) used 71 vCPU-minutes.", "Of these, the runs added for the analysis of the band edges (methods run: r²SCAN) used 77 vCPU-minutes.", "A calculation may also rest on runs that weren't added for it."]}}